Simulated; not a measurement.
{"formula": "ZrP2S8", "space_group": "P-4n2", "property": "surface energy and band edges", "of": {"face": "(1 0 0)", "termination": "S, with P at 0.31 Å, S at 0.92 Å, S at 1.64 Å, S at 2.14 Å and Zr at 3.25 Å beneath it as cut"}, "method": {"name": "r²SCAN+rVV10 on a slab", "program": "dft"}, "notes": ["The cut isn't flat, but goes round some atoms.", "The cut breaks 4.5 P–S (2.13 Å) bonds per nm², for the two new faces together.", "The slab is bare and stoichiometric. A learned potential (PET-OMat) chose its cut and starting positions, from which r²SCAN+rVV10 relaxed it.", "The remaining notes are on the crystal's structure and ground state.", "The gap in r²SCAN+rVV10 is typically 20 to 30% too narrow, by our tests."], "caution": "Some of these results are doubtful; see the notes after them.", "values": {"surface_energy_J_per_m2": null, "ionisation_energy_eV": null, "electron_affinity_eV": null}, "structure": {"cell": {"a": 12.437, "c": 7.184}, "sites": [["Zr", "4f", 0.0958, 0.4042, 0.25], ["P", "8i", 0.0743, 0.168, 0.0764], ["S", "8i", 0.0055, 0.7834, 0.3007], ["S", "8i", 0.0197, 0.8572, 0.8359], ["S", "8i", 0.0567, 0.5606, 0.4906], ["S", "8i", 0.1848, 0.2746, -0.0044]], "relaxed_in": "r²SCAN+rVV10", "starting_structure": "a guess, made by putting other elements into another crystal's structure, and relaxing or resizing it with learned potentials", "slab": {"atoms": 44, "thickness_A": 12.4, "surface_cell": {"a": 7.18, "b": 12.44, "gamma": 90.0}}}, "ground_state": {"method": "r²SCAN+rVV10", "program": "dft", "energy_above_hull_meV_per_atom": 3, "magnetic_order": "none"}, "notes_on_the_results": {"notes": ["More than 3.5 Å below the face, neighbouring atoms move 0.9 Å against each other as the slab relaxes, so it may no longer be a piece of this crystal. So its figures are unreliable, and none is given as a value."], "on_the_method": {"known_error": "None applies, since it gives no value."}}, "run_times": {"this_property": ["The learned potential PET-OMat, first guess at the structure, which DFT may not use (44 atoms): 18 s on 4 vCPUs (AMD EPYC).", "The learned potential PET-OMat, screening and relaxations of candidate slabs, 4 runs: from 2.5 min (at most 128 atoms, 1 face) to 11 min (at most 200 atoms, 6 faces) on 16 vCPUs (AMD EPYC), summing to 25 min.", "r²SCAN+rVV10 single point, 17 runs: from 13 s (44 atoms, 16 k-points) to 6.4 min (132 atoms, 20 k-points, cell with vacuum) on 16 vCPUs, summing to 21 min.", "r²SCAN+rVV10 single point (44 atoms, 12 k-points): 52 s on 4 vCPUs (Intel Xeon).", "r²SCAN+rVV10 relaxation in a fixed cell, 8 runs (cell with vacuum): from 45 s (44 atoms, 6 k-points, 7 steps) to 3.2 min (88 atoms, 4 k-points, 9 steps) on 16 vCPUs (Intel Xeon), summing to 15 min.", "r²SCAN+rVV10 single point with band energies, 3 runs (132 atoms, 4 k-points, cell with vacuum): from 3.6 min (bands at 8 k-points) to 4.8 min (bands at 12 k-points) on 16 vCPUs (Intel Xeon), summing to 12 min.", "r²SCAN+rVV10 single point with band energies (44 atoms, 8 k-points, bands at 1 k-point): 34 s on 4 vCPUs (Intel Xeon).", "HSE06 single point (44 atoms, 4 k-points): 28 s on 32 vCPUs (Intel Xeon).", "HSE06 single point, 3 runs (88 atoms, 1 k-point, cell with vacuum): 65 s to 1.7 min each on 16 vCPUs (Intel Xeon), summing to 4.2 min.", "Together these used 21 vCPU-hours.", "These runs were for 6 cuts of its faces together."]}}